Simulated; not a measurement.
{"series": "The slip by 1/2[1 -1 0] on (1 1 1), in the shuffle set in zinc-blende InSb, by normal strain", "what_changes": "the normal strain", "about": "These values are gathered from the members' own records, and the series may have further members that aren't given here. A pair of members is compared in the methods that have both. The methods disagree on it if two put it in opposite orders, each by more than any stated margin, and it's otherwise too close to tell if one is within that margin. Signs are counted likewise. A percentage is null where the mean size is within the margin. Agreement between methods doesn't show that they're right.", "quantities": [{"quantity": "the highest energy on the straight path, in mJ/m²", "methods_and_checks": [{"for": ["−3% of normal strain", "+3% of normal strain"], "about": "r²SCAN relaxed a member in the DFT code, with plane waves and PAW, and any other functional is a single point on that structure, scaled to its own volume but for HSE06 and TASK. The strain lies along the normal, with the plane's lattice held. Every functional's energy is at r²SCAN's constant normal stress, and counts the work done against that, which is most of the strain's effect, so their agreement on it says little. The energy of slip hasn't been checked against measurements. The effect of strain or of carriers hasn't been checked against measurements."}, {"for": ["none"], "about": "r²SCAN relaxed a member in the DFT code, with plane waves and PAW, and any other functional is a single point on that structure, scaled to its own volume but for HSE06 and TASK. The energy of slip hasn't been checked against measurements."}], "members": [{"member": "−3% of normal strain", "note": "In HSE06 the DFT code warned of gap_may_close. That is a numerical caution on a cell with little or no gap, and not a finding.", "r2SCAN": 730.0, "HSE06": 765.0, "PBEsol": 595.0, "LDA": 624.0}, {"member": "none", "note": "In HSE06 the DFT code warned of gap_may_close. That is a numerical caution on a cell with little or no gap, and not a finding.", "r2SCAN": 739.0, "HSE06": 778.0, "PBEsol": 617.0, "LDA": 647.0}, {"member": "+3% of normal strain", "note": "In HSE06 the DFT code warned of gap_may_close. That is a numerical caution on a cell with little or no gap, and not a finding.", "r2SCAN": 740.0, "HSE06": 791.0, "PBEsol": 632.0, "LDA": 664.0}], "agreement": {"margin": 5.0, "all methods": {"on_each_member's_sign": {"agree": 3, "disagree": 0}, "on_each_pair's_order": {"agree": 2, "disagree": 0, "too_close_to_tell": 1}}, "HSE06 against r2SCAN": {"on_each_member's_sign": {"agree": 3, "disagree": 0}, "on_each_pair's_order": {"agree": 2, "disagree": 0, "too_close_to_tell": 1}, "mean_difference": 41.7, "mean_absolute_difference_as_percent_of_the_mean_size": 5.7, "mean_absolute_difference_in_changes_between_members_as_percent_of_their_mean_size": 160.0}, "PBEsol against r2SCAN": {"on_each_member's_sign": {"agree": 3, "disagree": 0}, "on_each_pair's_order": {"agree": 2, "disagree": 0, "too_close_to_tell": 1}, "mean_difference": -122.0, "mean_absolute_difference_as_percent_of_the_mean_size": 16.5, "mean_absolute_difference_in_changes_between_members_as_percent_of_their_mean_size": 270.0}, "LDA against r2SCAN": {"on_each_member's_sign": {"agree": 3, "disagree": 0}, "on_each_pair's_order": {"agree": 2, "disagree": 0, "too_close_to_tell": 1}, "mean_difference": -91.3, "mean_absolute_difference_as_percent_of_the_mean_size": 12.4, "mean_absolute_difference_in_changes_between_members_as_percent_of_their_mean_size": 300.0}}}, {"quantity": "the highest energy on the path that relaxes sideways, in mJ/m²", "methods_and_checks": [{"for": ["−3% of normal strain", "+3% of normal strain"], "about": "r²SCAN relaxed a member in the DFT code, with plane waves and PAW, and any other functional is a single point on that structure, scaled to its own volume but for HSE06 and TASK. The strain lies along the normal, with the plane's lattice held. Every functional's energy is at r²SCAN's constant normal stress, and counts the work done against that, which is most of the strain's effect, so their agreement on it says little. The energy of slip hasn't been checked against measurements. The effect of strain or of carriers hasn't been checked against measurements."}, {"for": ["none"], "about": "r²SCAN relaxed a member in the DFT code, with plane waves and PAW, and any other functional is a single point on that structure, scaled to its own volume but for HSE06 and TASK. The energy of slip hasn't been checked against measurements."}], "members": [{"member": "−3% of normal strain", "note": "In HSE06 the DFT code warned of gap_may_close. That is a numerical caution on a cell with little or no gap, and not a finding.", "r2SCAN": 629.0, "HSE06": 673.0, "PBEsol": 489.0, "LDA": 513.0}, {"member": "none", "note": "In HSE06 the DFT code warned of gap_may_close. That is a numerical caution on a cell with little or no gap, and not a finding.", "r2SCAN": 671.0, "HSE06": 721.0, "PBEsol": 545.0, "LDA": 568.0}, {"member": "+3% of normal strain", "note": "In HSE06 the DFT code warned of gap_may_close. That is a numerical caution on a cell with little or no gap, and not a finding.", "r2SCAN": 698.0, "HSE06": 753.0, "PBEsol": 585.0, "LDA": 610.0}], "agreement": {"margin": 5.0, "all methods": {"on_each_member's_sign": {"agree": 3, "disagree": 0}, "on_each_pair's_order": {"agree": 3, "disagree": 0}}, "HSE06 against r2SCAN": {"on_each_member's_sign": {"agree": 3, "disagree": 0}, "on_each_pair's_order": {"agree": 3, "disagree": 0}, "mean_difference": 49.7, "mean_absolute_difference_as_percent_of_the_mean_size": 7.5, "mean_absolute_difference_in_changes_between_members_as_percent_of_their_mean_size": 15.9}, "PBEsol against r2SCAN": {"on_each_member's_sign": {"agree": 3, "disagree": 0}, "on_each_pair's_order": {"agree": 3, "disagree": 0}, "mean_difference": -126.0, "mean_absolute_difference_as_percent_of_the_mean_size": 19.0, "mean_absolute_difference_in_changes_between_members_as_percent_of_their_mean_size": 39.1}, "LDA against r2SCAN": {"on_each_member's_sign": {"agree": 3, "disagree": 0}, "on_each_pair's_order": {"agree": 3, "disagree": 0}, "mean_difference": -102.0, "mean_absolute_difference_as_percent_of_the_mean_size": 15.4, "mean_absolute_difference_in_changes_between_members_as_percent_of_their_mean_size": 40.6}}}]}